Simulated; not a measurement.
{"material": "Fm-3m Cu(100) on Pm-3m RbGeI₃(100)", "family": "metals on semiconductors and insulators", "design": {"substrate": "RbGeI3", "film": "Cu", "fit": 1}, "method": "One abrupt interface between two stoichiometric slabs in vacuum, at 0 K, with the film strained to the substrate. Indices are on the axes of each space group's standard setting. Each crystal was relaxed beforehand in r²SCAN+rVV10 in VASP. The learned potential PET-MAD ranked its faces and endings, and with D3 chose the arrangement, and but for magnetic metals and some other magnets set the film's thinning and inner displacements and each slab's far face, which DFT holds as they are. r²SCAN+rVV10 in our DFT code (PAW, 480 eV, dipole correction) relaxed up to 6 Å on each side of the interface, and the same atoms of each slab alone, for up to three pairs of endings. The values are those of the pair with the highest work of separation less the cost of its two cuts, which is the potential's less what the bare slabs gain in DFT. Band edges are those of the unstrained bulk crystals in HSE06, plus any spin–orbit shift from r²SCAN in VASP, lined up by the atoms' potentials in each slab's middle, and followed to the interface along any field there.", "check_against_measurements": {"summary": "The barriers were compared with published measurements on 249 pairs, whatever face was measured and with a pair's two barriers related by its measured gap, and were 0.45 eV off for electrons and 0.53 for holes (root mean square), with the largest misses on wide gaps. Their differences between two substrates under one metal beat predicting none, though for electrons only narrowly without the gaps of over 5 eV, but those between two metals on one substrate didn't: they were 0.44 eV off against 0.38, though 70% of those measured at 0.2 eV or more had the right sign. The works were compared with those of 62 pairs, mostly from liquid drops on ceramics or glass and then raised by 28% (the median by which the solid metals' calculated surface energies exceed their liquids' measured surface tensions), and were 0.76 J/m² too high on average, most of all on nitrides, SiC and diamond, and their differences were worse than predicting none (1.04 against 0.54 J/m²). The dipole is unchecked. Where two metals' barriers were calculated to differ by 0.65 eV or more, the measured difference was typically a third of that, so a ranking of metals is the calculation's, and may not hold in real contacts. The 25 electron barriers that were calculated at 0.6 eV or less, with 1.5 eV or more for holes, were 0.5 eV too low on average. About a fifth of the library was added after this comparison: most of its magnets, ordered alloys and semimetals, every crystal of over 24 atoms, and those with Pr, Nd or a noble gas. Eleven electron barriers with those metals, seven of them Cr's, were then 0.77 eV off, or 0.43 without Cr on BN, which was 2.2 eV too low. Three more were stopped unfinished.", "properties": {"electron barrier": {"bar": "missed, with an error in a change of substrate of 0.63 eV, against a bar of 0.40 and 1.31 for predicting no change", "least_change_taken_as_resolved": "0.65 eV"}, "hole barrier": {"bar": "missed, with an error in a change of substrate of 0.80 eV, against a bar of 0.40 and 1.71 for predicting no change", "least_change_taken_as_resolved": "0.8 eV"}}, "failed": {"a barrier's change between two metals on one substrate": "an error of 0.44 eV, against a bar of 0.40 and 0.38 for predicting no change", "work of separation": "an error in a change of 1.04 J/m², against a bar of 0.45 and 0.54 for predicting no change"}}, "warnings": ["Nothing tests how far the two crystals would react in time, or whether this interface could be grown. Other faces, endings or oxygen contents can give very different values."], "caution": "Some of these results are doubtful; see the notes after them.", "substrate": {"formula": "RbGeI3", "space_group": "Pm-3m", "lattice_lengths_A": [5.826, 5.826, 5.826], "face": "(100)", "cells_in_the_ending": 2, "outer_planes_before_relaxing": "GeI₂, Rb₂I₂ at 2.9 Å", "on_the_relaxed_bare_face": "each element's outermost atom lies at a depth of 0.0 Å for I, 0.1 Å for Ge and 3.1 Å for Rb", "hse06_gap_eV": 0.36, "r2scan_rvv10_gap_without_spin_orbit_coupling_eV": 0.33, "spin_orbit_coupling_included": true, "bare_ionisation_energy_eV": 4.92, "bare_electron_affinity_eV": 4.56}, "film": {"formula": "Cu", "space_group": "Fm-3m", "lattice_lengths_A": [3.569, 3.569, 3.569], "face": "(100)", "cells_in_the_ending": 1, "outer_planes_before_relaxing": "Cu, Cu at 1.8 Å", "note": "The lattice lengths are the unstrained crystal's, and the bare levels the strained film's.", "bare_work_function_eV": 4.56}, "fit": "10 cells of Cu(100) on 2 of RbGeI₃(100), with [01-3] along [001], in 67.9 Å² and 110 atoms; the film is strained by +3.2% and +3.2% in the plane and −4.8% along its normal", "values": {"electron_barrier_eV": 0.34, "hole_barrier_eV": 0.02, "work_of_separation_J_per_m2": 1.03, "shortest_distance_across_A": 2.36, "interface_dipole_eV": -0.33}, "standard_errors": {"electron_barrier_eV": 0.2, "hole_barrier_eV": 0.2, "interface_dipole_eV": 0.2}, "definitions": {"electron_barrier_eV": "The substrate's conduction edge less the Fermi level.", "hole_barrier_eV": "The Fermi level less the substrate's valence edge.", "work_of_separation_J_per_m2": "The energy to part the interface into two relaxed slabs, with the film still strained.", "shortest_distance_across_A": "The shortest distance between an atom of the substrate and one of the film.", "interface_dipole_eV": "How far joining raises the film's levels against the substrate's, from where a common vacuum level puts them.", "standard_errors": "Rough allowances for tied endings, a field in a slab, charge in r²SCAN's bands or a semimetal's gap on the k-mesh. They aren't statistical, and leave out the method's own error."}, "search": ["the learned potential PET-MAD, with D3's dispersion, relaxed 32 placings, and has a work of separation of 1.08 J/m² for this one", "RbGeI₃(100) is made neutral by a partly filled outer plane, and ends, before relaxing and in 2 cells of its face, in GeI₂, Rb₂I₂ at 2.9 Å"], "other_endings": [], "bonding": "shortest distance across 2.36 Å (Cu–Ge, the film's atom first); contacts within 1.17 times their covalent radii and 0.7 Å of both atoms' shortest: Cu–Ge 5.9 per nm² at 2.36–2.38 Å, Cu–I 11.8 per nm² at 2.57–2.87 Å", "structure": {"cell_A": [[0.0, 5.826, 0.0], [-11.652, 0.0, 0.0], [0.0, 0.0, 50.4]], "symbols": "Ge I I Rb I Rb I Ge I I Ge I I Rb I Rb I Ge I I Ge I I Rb I Rb I Ge I I Ge I I Rb I Rb I Ge I I Cu Cu Cu Cu Cu Cu Cu Cu Cu Cu Cu Cu Cu Cu Cu Cu Cu Cu Cu Cu Cu Cu Cu Cu Cu Cu Cu Cu Cu Cu Cu Cu Cu Cu Cu Cu Cu Cu Cu Cu Cu Cu Cu Cu Cu Cu Cu Cu Cu Cu Cu Cu Cu Cu Cu Cu Cu Cu Cu Cu Cu Cu Cu Cu Cu Cu Cu Cu Cu Cu", "substrate_atoms": 40, "positions_from_the_learned_potential_A": [[-2.77, 2.74, 7.87], [-0.13, 2.45, 8.29], [-3.67, 0.19, 7.68], [-11.45, 5.5, 10.83], [-3.43, 3.05, 10.56], [-5.93, 0.08, 11.0], [-8.54, 2.95, 10.65], [-2.91, 2.91, 13.59], [0.0, 2.91, 13.59], [-2.91, 0.0, 13.59], [-8.74, 2.91, 13.59], [-5.83, 2.91, 13.59], [-8.74, 0.0, 13.59], [0.0, 0.0, 16.5], [-2.91, 2.91, 16.5], [-5.83, 0.0, 16.5], [-8.74, 2.91, 16.5], [-2.91, 2.91, 19.41], [0.0, 2.91, 19.41], [-2.91, 0.0, 19.41], [-8.74, 2.91, 19.41], [-5.83, 2.91, 19.41], [-8.74, 0.0, 19.41], [0.0, 0.0, 22.33], [-2.91, 2.91, 22.33], [-5.83, 0.0, 22.33], [-8.74, 2.91, 22.33], [-2.91, 2.91, 25.24], [0.0, 2.91, 25.24], [-2.91, 0.0, 25.24], [-8.74, 2.91, 25.24], [-5.83, 2.91, 25.24], [-8.74, 0.0, 25.24], [-0.27, 5.65, 27.91], [-2.98, 2.75, 28.12], [-5.87, 0.07, 27.54], [-8.44, 3.12, 28.38], [-8.04, 3.89, 31.24], [-4.31, 5.26, 30.71], [-0.07, 2.7, 30.68], [-2.79, 5.67, 42.72], [-3.37, 1.59, 41.08], [-2.79, 5.67, 39.38], [-3.37, 1.59, 37.71], [-2.78, 5.69, 36.05], [-3.37, 1.63, 34.37], [-2.73, 5.7, 32.75], [-5.12, 1.01, 42.72], [-5.7, 2.76, 41.08], [-5.12, 1.01, 39.38], [-5.7, 2.76, 37.71], [-5.13, 1.02, 36.05], [-5.71, 2.76, 34.33], [-5.11, 1.06, 32.69], [-3.96, 3.34, 42.72], [-4.54, 5.09, 41.08], [-3.96, 3.34, 39.38], [-4.54, 5.09, 37.71], [-3.97, 3.34, 36.07], [-4.54, 5.1, 34.42], [-3.93, 3.35, 32.7], [-8.62, 5.67, 42.72], [-9.2, 1.59, 41.08], [-8.62, 5.67, 39.38], [-9.2, 1.59, 37.71], [-8.61, 5.67, 36.04], [-9.21, 1.59, 34.35], [-8.64, 5.72, 32.63], [-7.45, 2.17, 42.72], [-8.03, 3.92, 41.08], [-7.45, 2.18, 39.38], [-8.03, 3.92, 37.71], [-7.45, 2.17, 36.03], [-8.04, 3.93, 34.32], [-7.43, 2.11, 32.67], [-6.29, 4.5, 42.72], [-6.87, 0.43, 41.08], [-6.29, 4.51, 39.38], [-6.87, 0.43, 37.71], [-6.3, 4.49, 36.04], [-6.87, 0.41, 34.35], [-6.21, 4.53, 32.64], [-10.95, 1.01, 42.72], [-11.53, 2.76, 41.08], [-10.95, 1.01, 39.38], [-11.53, 2.76, 37.71], [-10.94, 1.0, 36.05], [-11.53, 2.75, 34.43], [-10.96, 0.96, 32.67], [-9.78, 3.34, 42.72], [-10.36, 5.09, 41.08], [-9.78, 3.34, 39.38], [-10.36, 5.09, 37.71], [-9.76, 3.35, 36.04], [-10.35, 5.09, 34.33], [-9.85, 3.29, 32.65], [-1.63, 2.17, 42.72], [-2.21, 3.92, 41.08], [-1.62, 2.18, 39.38], [-2.21, 3.92, 37.71], [-1.63, 2.17, 36.06], [-2.21, 3.93, 34.4], [-1.66, 2.17, 32.72], [-0.46, 4.5, 42.72], [-1.04, 0.43, 41.08], [-0.46, 4.51, 39.38], [-1.04, 0.43, 37.71], [-0.45, 4.51, 36.06], [-1.03, 0.42, 34.37], [-0.49, 4.51, 32.71]], "relaxed_positions_A": [[-2.77, 2.74, 7.87], [-0.13, 2.45, 8.29], [-3.67, 0.19, 7.68], [-11.45, 5.5, 10.83], [-3.43, 3.05, 10.56], [-5.93, 0.08, 11.0], [-8.54, 2.95, 10.65], [-2.91, 2.91, 13.59], [0.0, 2.91, 13.59], [-2.91, 0.0, 13.59], [-8.74, 2.91, 13.59], [-5.83, 2.91, 13.59], [-8.74, 0.0, 13.59], [0.0, 0.0, 16.5], [-2.91, 2.91, 16.5], [-5.83, 0.0, 16.5], [-8.74, 2.91, 16.5], [-2.91, 2.91, 19.41], [0.0, 2.91, 19.41], [-2.91, 0.0, 19.41], [-8.74, 2.91, 19.41], [-5.83, 2.91, 19.41], [-8.74, 0.0, 19.41], [0.0, 0.0, 22.33], [-2.91, 2.91, 22.33], [-5.83, 0.0, 22.33], [-8.74, 2.91, 22.33], [-2.91, 2.91, 25.24], [0.0, 2.91, 25.24], [-2.91, 0.0, 25.24], [-8.74, 2.91, 25.24], [-5.83, 2.91, 25.24], [-8.74, 0.0, 25.24], [-0.19, 5.69, 27.85], [-2.99, 2.77, 28.1], [-5.93, 0.08, 27.61], [-8.52, 3.05, 28.31], [-8.03, 3.91, 31.27], [-4.19, 5.3, 30.71], [-0.13, 2.66, 30.69], [-2.78, 5.68, 42.75], [-3.36, 1.6, 41.12], [-2.78, 5.68, 39.42], [-3.36, 1.6, 37.75], [-2.78, 5.69, 36.08], [-3.37, 1.64, 34.39], [-2.71, 5.7, 32.77], [-5.11, 1.02, 42.75], [-5.69, 2.76, 41.12], [-5.11, 1.02, 39.42], [-5.69, 2.77, 37.75], [-5.12, 1.03, 36.06], [-5.7, 2.77, 34.34], [-5.09, 1.07, 32.68], [-3.95, 3.35, 42.75], [-4.53, 5.09, 41.12], [-3.94, 3.35, 39.42], [-4.53, 5.1, 37.75], [-3.96, 3.36, 36.08], [-4.52, 5.11, 34.42], [-3.92, 3.37, 32.71], [-8.61, 5.68, 42.75], [-9.19, 1.6, 41.12], [-8.61, 5.68, 39.42], [-9.19, 1.6, 37.75], [-8.6, 5.68, 36.05], [-9.2, 1.61, 34.36], [-8.63, 5.74, 32.65], [-7.44, 2.18, 42.75], [-8.02, 3.93, 41.12], [-7.44, 2.18, 39.42], [-8.02, 3.93, 37.75], [-7.44, 2.17, 36.05], [-8.02, 3.93, 34.33], [-7.42, 2.11, 32.68], [-6.28, 4.51, 42.75], [-6.86, 0.43, 41.12], [-6.28, 4.51, 39.42], [-6.86, 0.44, 37.75], [-6.29, 4.5, 36.06], [-6.85, 0.41, 34.35], [-6.19, 4.55, 32.64], [-10.94, 1.02, 42.75], [-11.52, 2.76, 41.12], [-10.94, 1.02, 39.42], [-11.52, 2.77, 37.75], [-10.92, 1.01, 36.07], [-11.52, 2.75, 34.43], [-10.96, 0.97, 32.69], [-9.77, 3.35, 42.75], [-10.35, 5.09, 41.12], [-9.77, 3.35, 39.42], [-10.35, 5.1, 37.75], [-9.75, 3.36, 36.06], [-10.34, 5.09, 34.34], [-9.86, 3.3, 32.65], [-1.62, 2.18, 42.75], [-2.2, 3.93, 41.12], [-1.61, 2.18, 39.42], [-2.2, 3.93, 37.75], [-1.62, 2.17, 36.08], [-2.2, 3.93, 34.41], [-1.66, 2.18, 32.75], [-0.45, 4.51, 42.75], [-1.03, 0.43, 41.12], [-0.45, 4.51, 39.42], [-1.03, 0.44, 37.75], [-0.43, 4.51, 36.08], [-1.02, 0.42, 34.4], [-0.46, 4.51, 32.73]], "largest_force_eV_per_A": 0.02}, "notes_on_the_results": {"known_limit": "Against measurements of liquid metals on crystals with a gap, this method's works of separation did worse than predicting no change. They are those of ideal, clean faces, and can be many times the measured ones, above all on diamond, SiC and nitrides. ", "warnings": ["RbGeI₃'s bare levels, and so the dipole, are those of its partly filled plane, and may be far from a real surface's. So may the line-up, where the crystals hardly bond.", "The Fermi level has reached r²SCAN's own valence band, whose carriers hold it back, so the barriers are less sure. The edges are read just behind the relaxed atoms.", "The joined cell has rearranged, moving an atom of I in RbGeI₃ by 4.1 Å, and another search could end elsewhere.", "The crystals have begun to react or mix, and the values include that. These atoms have lost at least half of their shortest bonds to their own crystal, and are bonded to the other: 1 Ge of RbGeI₃ (from I to Cu) and 2 I of RbGeI₃ (from Ge to Cu).", "In the joined cell, through much of the slab of RbGeI₃, some distances between neighbours have changed by about 0.4 Å beyond any strain, so it may no longer have the structure that is named."]}, "run_times": ["structure search with the learned potential PET-MAD and D3 (110 atoms): 149 s on 16 vCPUs (Intel Xeon).", "r²SCAN+rVV10 potentials and edges of a bulk crystal in our DFT code (5 atoms): 12 s on 16 vCPUs (Intel Xeon).", "HSE06 band edges of a bulk crystal in our DFT code (5 atoms): 18 s on 16 vCPUs (AMD EPYC).", "r²SCAN+rVV10 relaxation of a slab in our DFT code, 3 runs (40 to 110 atoms): 80 to 567 s each on 16 vCPUs (AMD EPYC).", "r²SCAN+rVV10 single point of a slab in our DFT code (110 atoms): 187 s on 60 vCPUs (AMD EPYC).", "r²SCAN+rVV10 single point of a slab in our DFT code, 2 runs (40 to 70 atoms): 115 to 263 s each on 16 vCPUs (Intel Xeon)."]}